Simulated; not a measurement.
{"property": "segregation of a dopant, solute or vacancy to a planar fault", "host": "BN", "host_structure": "zinc-blende", "fault": "intrinsic stacking fault on (1 1 1)", "guest": "interstitial Cu, at a charge of +1", "series": ["Interstitials at the intrinsic stacking fault on (1 1 1) in zinc-blende BN"], "definition": "A segregation energy is that of the cell with the guest at a site, less that with it at the reference, 9.4 Å from the fault's middle. A negative one means that the fault binds the guest. The cell has a uniform background of opposite charge, and no free carriers. The record is for this charge alone, which needn't be the stable one. The fault is polar: in r²SCAN an electron's potential energy steps by +0.083 eV across it, as the height rises towards the cation face. So a positive guest lies 0.083 eV higher anywhere below the fault, until free carriers screen the step. Its energies are shifted to count from the crystal on the other side, with the repeated cell's own field taken out. Every method takes r²SCAN's step, so they agree more than they otherwise would.", "method": "r²SCAN, with plane waves and PAW, in a fixed periodic cell of 264 sites, in which the faults lie 23 Å apart and the guest 8.8 Å from its images. The learned potential PET-MAD, which knows no charge, relaxed 45 starts, in the empty spheres and bonds near the fault and far from it. r²SCAN relaxed every atom from 26 starts, among them the potential's lowest forms, shaken and without symmetry. The plane waves faded out smoothly about a cutoff of 510 eV, with Gaussian smearing of 0.01 eV, and energies are taken to zero width. The k-mesh was 3×3×1, shifted off Γ. The DFT code's search for lower electronic states ran on each final structure, and included magnetic ones. HSE06 and PBEsol repeated the main sites as single points on r²SCAN's structures, at 480 and 480 eV. The structures were scaled by 0.999 for PBEsol, which brings the pure host to that functional's own volume. There is no spin–orbit coupling, and no vibration or temperature. Neighbours are listed out to 1.91 Å, or to 1.22 times the nearest one's distance if that is more.", "known_errors": "No segregation energy has been checked against a measurement. Wider or longer cells moved ten guests' energies by 0.003 eV (3%) on average, and at most by 0.019. A search with about three times the starts, and harder shakes, changed one of 32 cases drawn at random by over 0.01 eV: an interstitial H, by 0.08. None of those guests had a lone pair.", "segregation_energy_on_the_lowest_site_found_in_the_fault's_own_layers_eV": {"r2SCAN": -0.762, "HSE06": -0.749, "PBEsol": -0.742}, "agreement": "The methods agree on the sign. They span 0.02, or 3% of their mean size.", "sites": [{"height_ang": -0.06, "segregation_energy_eV": {"r2SCAN": -0.536}, "r2SCAN": {"neighbours_ang": "3 N at 1.759, 3 B at 1.835", "bader_charge_e": 0.54, "gap_on_a_mesh_that_misses_the_band_edges_eV": 4.28}}, {"height_ang": -1.01, "segregation_energy_eV": {"r2SCAN": -0.634}, "r2SCAN": {"neighbours_ang": "1 N at 1.720, 1 N at 1.728, 1 B at 1.777, 1 B at 1.798, 2 N at 1.962, 2 B at 2.053", "bader_charge_e": 0.54, "gap_on_a_mesh_that_misses_the_band_edges_eV": 3.92}}, {"height_ang": -1.01, "segregation_energy_eV": {"r2SCAN": -0.293}, "r2SCAN": {"neighbours_ang": "3 N at 1.811, 3 B at 1.857, 3 B at 2.081, 3 N at 2.086", "bader_charge_e": 0.69, "gap_on_a_mesh_that_misses_the_band_edges_eV": 5.04}}, {"height_ang": 1.03, "segregation_energy_eV": {"r2SCAN": -0.443}, "r2SCAN": {"neighbours_ang": "1 N at 1.724, 1 B at 1.751, 2 N at 1.933, 2 B at 1.945, 2 N at 1.994, 2 B at 2.051", "bader_charge_e": 0.62, "gap_on_a_mesh_that_misses_the_band_edges_eV": 4.6}}, {"height_ang": 1.06, "segregation_energy_eV": {"r2SCAN": -0.762, "HSE06": -0.749, "PBEsol": -0.742}, "r2SCAN": {"neighbours_ang": "1 N at 1.723, 1 N at 1.731, 1 B at 1.784, 1 B at 1.798, 2 N at 1.970, 2 B at 2.044", "bader_charge_e": 0.54, "gap_on_a_mesh_that_misses_the_band_edges_eV": 3.98}}, {"height_ang": -1.06, "segregation_energy_eV": {"r2SCAN": -0.35}, "r2SCAN": {"neighbours_ang": "1 N at 1.729, 1 B at 1.755, 2 N at 1.912, 2 B at 1.933, 2 N at 2.005, 2 B at 2.053", "bader_charge_e": 0.63, "gap_on_a_mesh_that_misses_the_band_edges_eV": 4.2}}, {"height_ang": 1.1, "segregation_energy_eV": {"r2SCAN": -0.348}, "r2SCAN": {"neighbours_ang": "3 N at 1.809, 3 B at 1.859, 3 B at 2.074, 3 N at 2.091", "bader_charge_e": 0.69, "gap_on_a_mesh_that_misses_the_band_edges_eV": 5.26}}, {"height_ang": 1.9, "segregation_energy_eV": {"r2SCAN": -0.332}, "r2SCAN": {"neighbours_ang": "3 N at 1.748, 3 B at 1.853", "bader_charge_e": 0.55, "gap_on_a_mesh_that_misses_the_band_edges_eV": 4.42}}, {"height_ang": -1.96, "segregation_energy_eV": {"r2SCAN": 0.059}, "r2SCAN": {"neighbours_ang": "3 N at 1.777, 3 B at 1.804", "bader_charge_e": 0.54, "gap_on_a_mesh_that_misses_the_band_edges_eV": 4.45}}, {"height_ang": 3.1, "segregation_energy_eV": {"r2SCAN": -0.096}, "r2SCAN": {"neighbours_ang": "1 N at 1.764, 1 N at 1.771, 1 N at 1.786, 2 B at 1.823, 1 B at 1.864", "bader_charge_e": 0.56, "gap_on_a_mesh_that_misses_the_band_edges_eV": 4.54}}, {"height_ang": -3.14, "segregation_energy_eV": {"r2SCAN": 0.085}, "r2SCAN": {"neighbours_ang": "1 N at 1.759, 2 N at 1.771, 1 B at 1.825, 1 B at 1.831, 1 B at 1.846", "bader_charge_e": 0.56, "gap_on_a_mesh_that_misses_the_band_edges_eV": 4.32}}, {"height_ang": 3.23, "segregation_energy_eV": {"r2SCAN": 0.123}, "r2SCAN": {"neighbours_ang": "1 N at 1.682, 1 N at 1.718, 1 B at 1.773, 1 N at 1.893, 1 N at 1.902, 1 B at 1.990, 1 B at 2.000, 1 B at 2.025, 1 B at 2.037", "bader_charge_e": 0.56, "gap_on_a_mesh_that_misses_the_band_edges_eV": 4.81}}, {"height_ang": 3.92, "segregation_energy_eV": {"r2SCAN": 0.245}, "r2SCAN": {"neighbours_ang": "3 N at 1.742, 3 B at 1.854, 1 N at 2.084", "bader_charge_e": 0.55, "gap_on_a_mesh_that_misses_the_band_edges_eV": 4.52}}, {"height_ang": -4.18, "segregation_energy_eV": {"r2SCAN": 0.349}, "r2SCAN": {"neighbours_ang": "3 N at 1.760, 3 B at 1.817", "bader_charge_e": 0.54, "gap_on_a_mesh_that_misses_the_band_edges_eV": 4.42}}, {"height_ang": -5.13, "segregation_energy_eV": {"r2SCAN": 0.207}, "r2SCAN": {"neighbours_ang": "1 N at 1.688, 1 N at 1.718, 1 B at 1.782, 2 N at 1.882, 2 B at 1.995, 2 B at 2.021", "bader_charge_e": 0.57, "gap_on_a_mesh_that_misses_the_band_edges_eV": 4.28}}, {"height_ang": 5.23, "segregation_energy_eV": {"r2SCAN": 0.0}, "r2SCAN": {"neighbours_ang": "1 N at 1.759, 1 N at 1.767, 1 N at 1.779, 1 B at 1.816, 1 B at 1.836, 1 B at 1.849", "bader_charge_e": 0.56, "gap_on_a_mesh_that_misses_the_band_edges_eV": 4.45}}, {"height_ang": 9.39, "role": "the reference", "stands_at_eV": 0.0, "r2SCAN": {"neighbours_ang": "1 N at 1.758, 1 N at 1.766, 1 N at 1.779, 1 B at 1.816, 1 B at 1.837, 1 B at 1.852", "bader_charge_e": 0.56, "gap_on_a_mesh_that_misses_the_band_edges_eV": 4.31}}, {"height_ang": -9.4, "segregation_energy_eV": {"r2SCAN": 0.083}, "r2SCAN": {"neighbours_ang": "1 N at 1.758, 1 N at 1.766, 1 N at 1.779, 1 B at 1.816, 1 B at 1.837, 1 B at 1.852", "bader_charge_e": 0.56, "gap_on_a_mesh_that_misses_the_band_edges_eV": 4.24}}, {"height_ang": 11.48, "segregation_energy_eV": {"r2SCAN": 0.0}, "r2SCAN": {"neighbours_ang": "1 N at 1.758, 1 N at 1.766, 1 N at 1.779, 1 B at 1.816, 1 B at 1.837, 1 B at 1.852", "bader_charge_e": 0.56, "gap_on_a_mesh_that_misses_the_band_edges_eV": 4.23}}], "clean_fault_r2SCAN": {"energy_mJ_per_m2": 208, "expansion_along_the_normal_ang": 0.037, "volume_for_each_site_ang3": 5.89}, "perfect_crystal_r2SCAN": {"space_group": "F-43m (216)", "unstrained_cell_to_which_the_indices_refer": {"a_ang": 3.61, "b_ang": 3.61, "c_ang": 3.61, "alpha": 90.0, "beta": 90.0, "gamma": 90.0}, "bulk_modulus_at_fixed_shape_and_sites_GPa": 391, "unstrained_gap_eV": 5.0}, "structures_r2SCAN": {"about": "The atoms are those nearest the guest, in Å from it, with z along the fault's normal.", "cell_ang": [[7.657, -4.421, 0.0], [0.0, 8.842, 0.0], [0.0, 0.0, 22.962]], "at_a_height_of_1.06_ang": ["Cu 0.000 0.000 0.000", "N 0.610 -0.356 -1.571", "N -1.353 0.777 0.749", "B 0.675 -0.394 1.604", "B -1.426 0.819 -0.727", "N 1.679 0.522 0.885", "N 0.384 -1.720 0.883", "B 1.719 0.510 -0.979", "B 0.414 -1.749 -0.977", "N -1.005 2.085 -1.352", "N -2.312 -0.178 -1.352", "B -1.028 2.101 1.343", "B -2.337 -0.166 1.343", "N 0.308 2.734 0.787", "N -2.217 -1.639 0.787", "B 0.315 2.739 -0.792", "B -2.218 -1.647 -0.792"], "at_the_reference": ["Cu 0.000 0.000 0.000", "N -1.366 -0.077 1.103", "N -0.137 0.856 -1.538", "N 1.593 0.021 0.790", "B -1.364 0.024 -1.200", "B 1.681 -0.134 -0.729", "B -0.220 -0.949 1.575", "N 0.031 2.149 0.784", "B 0.032 -2.227 -0.779", "B -1.284 1.433 1.413", "N -1.269 -1.490 -1.372", "B -0.014 2.238 -0.845", "B 1.386 1.461 1.328", "N 1.363 -1.513 -1.301", "N -0.002 -2.272 0.834"]}, "run_times": ["r²SCAN relaxation of the perfect crystal, in the DFT code (2 atoms): 6 s on 8 vCPUs (AMD EPYC).", "r²SCAN relaxation of a fault, with single points of it and of the perfect crystal, in the DFT code, 2 runs (22 to 46 atoms): 34 to 106 s each on 16 vCPUs (AMD EPYC).", "a search of a guest's sites and forms on the learned potential PET-MAD (264 atoms): 795 s on 16 vCPUs (AMD EPYC).", "r²SCAN runs of the wide cell without a guest, in the DFT code, 2 runs (264 atoms): 35 to 66 s each on 16 vCPUs (AMD EPYC, Intel Xeon).", "r²SCAN relaxation and single point of a guest at one site, in the DFT code, 26 runs (265 atoms): 299 to 1,139 s each on 16 vCPUs (AMD EPYC, Intel Xeon).", "HSE06 single points on r²SCAN's structures, in the DFT code (265 atoms): 45 s on one H100.", "PBEsol search for the perfect crystal's volume, in the DFT code (2 atoms): 4 s on 8 vCPUs (AMD EPYC).", "PBEsol single points on r²SCAN's structures, in the DFT code, 2 runs (265 atoms): 141 to 170 s each on 16 vCPUs (AMD EPYC, Intel Xeon)."]}